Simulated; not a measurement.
{"film": "amorphous In–Zn oxide (In:Zn = 1:5)", "defect": "one F in place of an O", "series": "F atoms in place of O in amorphous In–Zn oxide (In:Zn = 1:5), from site to site", "method": "Plane-wave PAW DFT in our DFT code, at the one k-point (¼, ¼, ¼) and at the film's own fixed lattice. r²SCAN found the structures, with the middle of a smooth cutoff at 330 eV in the searches and then at 540 eV. HSE06, DD-PBE0 and HISS are single points at those structures, at 510 eV. DD-PBE0 has 1/ε∞ = 0.253 of exact exchange, by the film's calculated ε∞, and HISS is a double range-separated hybrid. An even number of electrons was relaxed without spin, and then tested for a lower magnetic state in r²SCAN, but not in the hybrids. \"HSE06, relaxed\" is no single point, but has each structure converged again in HSE06. At each charge DFT relaxed starting structures about the site. Where a first round of those gave a form of the wanted sort, with an even number of electrons, a learned potential proposed more. The lowest form of that sort was taken, which needn't be the lowest in the cell. Where hops were searched, it then settled, step by step, into any lower minimum that it reaches with its charge kept, either over less than 0.2 eV or, if that minimum is no hop away, by a way no higher than its lowest hop. The film wasn't annealed about it. At +1 it's the ion F⁻ at the chosen O's site, or within 2.5 Å of it. At −1, r²SCAN searched for a form that traps two further electrons on metals, of which one lies within 4.2 Å of that site or of the ion. Where there is none, or the level (+1/−1) lies over the conduction edge, it's a shallow donor as far as this search shows, and any such trap is at most metastable. Its starts had the ion at or beside its site, so that form and level are for an ion that has had no time to diffuse away. Parting into a neutral vacancy and a distant ion is often lower, and is estimated apart, where both were calculated. That adds the vacancy's formation energy to that of the added ion that is its cell's lowest in r²SCAN, with no interaction or barrier. Charge 0 wasn't searched, since all three traps of one electron that we tested gave it to the band in a larger cell. A hop moves the defect by over 1.5 Å, or changes which anions are bonded to each other. It keeps its charge all the way, and in r²SCAN has a barrier back of at least 0.15 eV. Ways on which the charge leaves for a band weren't aimed at, and don't count. A move of under 2.5 Å counts only if the ion both loses a metal and gains one. Changing places with an O was hardly searched. A hop may only cross the void that it's in, and leaving that can take several times as much, so the lowest doesn't show how mobile it is. Its hops were aimed at places between the film's atoms. Most leave its own site vacant, though an O may move in. Those by way of a second vacancy, which may be far lower, weren't searched. A hop's barrier is r²SCAN's highest saddle over the start, with no zero-point energy or correction for images. Where it has several, those within 0.1 eV of that one were tested too, and some lower ones, as where its prefactor is large. Its rate adds the waiting time over any of them that lengthens the wait by a quarter or more in some method. An untested one may still be the slowest. A rate is along that one way, and counts no time in any minimum but the start. A hop's end may fall further. A single hop may be undone, so these aren't the activation energies of diffusion. Climbing-image nudged elastic bands (NEBs) ran towards the likeliest neighbouring minima. A saddle was sought at each hump, and any that converged was relaxed down both sides, until saddles, or NEBs with no hump, joined the two ends, or a few rounds had run. The lowest hops found are given, with each sort of end in turn. Rates are from harmonic transition-state theory with quantum modes and no thermal expansion, times Skodje and Truhlar's tunnelling factor for a parabolic barrier. A prefactor is one saddle's rate divided by exp(−barrier/kT), so it includes the zero-point energy, which the barrier leaves out. Every method's rate has r²SCAN's prefactor, in which any other mode within 15 cm⁻¹ of zero counts as 15. The modes are the whole cell's, at the lower cutoff. Structures and charges are r²SCAN's. A way that was still unjoined after a few rounds of NEBs was dropped, unless those put it under every joined hop, in which case more were run. In, Ga and Zn count as bonded to O, F or N within 2.65, 2.35 and 2.5 Å, and to Cl within 0.35 more. Two anions are bonded within 2.1 Å, or 2.3 with Cl. A metal's count of O leaves out an added O₂. Its bond to O is broken or made if it passes that length by 0.15 Å on both sides.", "film's_making": "The film is modelled by 6 cubic, periodic and stoichiometric cells of 150 atoms, with no surface and no hydrogen of their own. A learned potential cooled each from a melt, at 30 K/ps from 1,900 to 700 K, at no pressure. Most compositions were cooled more slowly, but those like this one then tend to crystallise. 2 more of this film's cells were dropped for beginning to crystallise. r²SCAN relaxed the cells to zero pressure, though a cube keeps a shear stress of about 1 GPa, and aged them: it put a vacancy (neutral, and +2) or a proton at each O, or a hydride beside each metal atom, relaxed, undid that and relaxed again, and kept any form that was over 0.04 eV lower with no O–O or metal–metal bond. A wider search can still find lower ones. A sputtered or ALD film isn't made so, and its structure may differ.", "known_errors": "At 14 sites of seven such defects in two compositions, r²SCAN's search was repeated with about twice the starts and paths. Two, of F and Cl in an O's place, found lower starts and hadn't ended. Of the others' 14 lowest barriers, eight stayed within 0.05 eV, and six fell, by 3 to 23%, so a lower hop is often missed. Converged again in cells four times as large, in r²SCAN at the lower cutoff, 13 barriers moved by 0.06 eV (root mean square; 4% of their mean), and one of them by about 20%. Another, which moves 26 atoms, didn't converge there. At the same structures, 94 r²SCAN barriers, none of them O₂'s, differed in VASP by 0.05 eV (root mean square; 4% of their mean), and the oxide ion's by 9%. Against the RPA at the same structures, 131 barriers of F, Cl, N₂ and the oxide ion differed by 8% in r²SCAN, 4% in HSE06, 5% in DD-PBE0 and 14% in HISS (root mean squares, over their mean of 1.3 eV). These defects' prefactors weren't tested, and nor was the harmonic approximation.", "lab_check": "We know of no measured barrier or rate that is surely this defect's, so these values are unchecked.", "cell": {"atoms": "In12 Zn60 O78", "side_Å": 12.24, "film's_density_g/cm³": 5.92}, "site": "cell 2, site 94 (Zn4), an O that was chosen at random, apart from its cell's others", "charges": [{"charge": "+1", "start": {"it_is": "a fluoride ion", "its_anions": [{"atom": "F", "its_metals_(and_how_many_O_each_has)": "Zn at 2.02 Å (3 O), Zn at 2.02 Å (3 O), Zn at 2.14 Å (4 O)", "Bader_charge_e": -0.8}]}, "search": "54 relaxations at neighbouring places, 32 NEBs and 35 saddles, some of which may be the same", "hops": [{"hop": "F moves to another place", "its_move_Å": 3.37, "its_metals": {"kept": "none", "lost": "Zn3", "gained": "InZn"}, "from_its_site_at_the_start_and_the_end_Å": [0.7, 3.7], "an_O_ends_within_1_Å_of_where_it_was": false, "saddles_on_the_way": 2, "film's_change": {"furthest_move": "F by 3.37 Å", "move_over_0.5_Å": "1 F and 2 O", "bonds_broken": "1 In–O and 1 Zn–O", "bonds_made": "1 In–O and 2 Zn–O"}, "saddle": {"its_unstable_mode_moves_most": "F", "its_anions": [{"atom": "F", "its_metals_(and_how_many_O_each_has)": "Zn at 1.99 Å (4 O), Zn at 2.11 Å (3 O), Zn at 2.38 Å (4 O)", "Bader_charge_e": -0.81}], "atoms_within_3.5_Å_of_the_moving_F_xyz": "F 0.00 0.00 0.00; Zn 1.54 1.27 0.09; Zn 1.01 -1.73 0.63; O -2.31 0.46 -0.29; Zn -1.75 0.33 1.58; O 1.91 -0.21 1.45; O -0.25 -2.41 -0.81; Zn -1.33 1.77 -1.35; In -1.76 -1.22 -1.57; O 0.42 2.50 -1.14; O -1.24 0.34 -2.92; O 2.74 1.02 -1.62; O -0.54 0.68 3.24", "imaginary_wavenumber_cm⁻¹": 112}, "end": {"it_is": "a fluoride ion", "its_anions": [{"atom": "F", "its_metals_(and_how_many_O_each_has)": "Zn at 2.04 Å (3 O), In at 2.13 Å (5 O)", "Bader_charge_e": -0.79}]}, "end_over_the_start_eV": {"r²SCAN": 0.38, "HSE06": 0.48, "DD-PBE0": 0.48, "HISS": 0.64, "HSE06, relaxed": 0.47}, "barrier_eV": {"r²SCAN": 2.22, "HSE06": 2.35, "DD-PBE0": 2.35, "HISS": 2.47, "HSE06, relaxed": 2.34}, "barrier's_range_across_methods": {"eV": 0.25, "percent_of_their_mean": 10}, "repeats": [{"method": "r²SCAN in VASP 6.6.1, with its usual PAW potentials (In_d, Ga_d, Zn, O and F), at 600 eV and at the same k-point and structures. Where a filled level lies within 0.5 eV of the conduction edge, the lower of a singlet and a triplet is taken. A charged cell's PBEsol start warns of BRMIX, as it begins from neutral atoms.", "barrier_eV": 2.23}], "zero-point_change_eV": -0.02, "rates": {"100 °C": {"prefactor_THz": 14.0, "log10_of_the_rate_per_second": {"r²SCAN": -16.8, "HSE06": -18.5, "DD-PBE0": -18.5, "HISS": -20.2, "HSE06, relaxed": -18.5}, "range_in_decades": 3.3}, "250 °C": {"prefactor_THz": 14.0, "log10_of_the_rate_per_second": {"r²SCAN": -8.2, "HSE06": -9.4, "DD-PBE0": -9.5, "HISS": -10.6, "HSE06, relaxed": -9.4}, "range_in_decades": 2.4}, "400 °C": {"prefactor_THz": 14.0, "log10_of_the_rate_per_second": {"r²SCAN": -3.5, "HSE06": -4.4, "DD-PBE0": -4.4, "HISS": -5.3, "HSE06, relaxed": -4.4}, "range_in_decades": 1.8}}}], "barriers_of_the_other_hops_that_were_found,_in_r²SCAN_at_the_lower_cutoff_eV": [2.26, 2.39, 2.52, 2.93, 3.18, 3.44], "notes": ["While its hops were searched, it settled 0.37 eV under the first search's lowest form, in r²SCAN, and they start from there."]}], "note_on_the_runs": "A run of rough relaxations has up to four, with the time of all and the steps of the longest.", "run_times": ["rough r²SCAN relaxations of a search, in our DFT code, 15 runs (150 atoms): 198 to 552 s each on 4 vCPUs (AMD EPYC, AMD EPYC 9755, Intel Xeon).", "rough r²SCAN bands, with their saddles and descents, in our DFT code, 32 runs (150 atoms): 172 to 2,792 s each on 4 vCPUs (AMD EPYC, AMD EPYC 9755, Intel Xeon).", "r²SCAN saddle search and single point, in our DFT code (150 atoms): 302 s on 8 vCPUs (AMD EPYC 9755).", "single points in HSE06, DD-PBE0, HISS, with the search for lower states, in our DFT code, 2 runs (150 atoms): 35 to 54 s each on one H100.", "HSE06 saddle search and single point, in our DFT code (150 atoms): 23 s on one H100.", "r²SCAN relaxation and single point, in our DFT code (150 atoms): 185 s on 8 vCPUs (AMD EPYC 9755).", "HSE06 relaxation and single point, in our DFT code (150 atoms): 19 s on one H100.", "the whole cell's rough r²SCAN force constants, by finite differences, in our DFT code, 2 runs (150 atoms): 147 to 165 s each on one H100."]}